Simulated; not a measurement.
{"formula": "Mg3Pd2In9", "space_group": "Immm", "property": "orbital make-up of the electronic states", "method": {"name": "r²SCAN, with Löwdin's projections of the states", "program": "our DFT code", "known_error": "In our tests on 61 crystals, our DFT code and VASP agreed within 0.05 eV on a centre and 1 point on a share nine times in ten, but another choice of orbitals often changes a share by 10 to 60% of itself, and typically moves a centre by 0.1 eV, or by 0.3 for an early metal's d and 0.7 for a metal's p."}, "notes": ["Our DFT code projects the states on free atoms' orbitals, made orthogonal by Löwdin's method, and our own script averages over energy, so counts and shares are approximate.", "A shell's centre is the mean energy of the middle 80% of its filled states, over all its element's atoms, and its marks are the means around their 10% and 90% points. Its count includes its share of the bonds, so a formally empty shell has one too.", "Energies are from the Fermi level, and states are counted down to −12 eV, or −17 for In 5s and In 5p. A shell may have gaps between its marks, so its centre is a mean and needn't be a level. Weight in a distant band can pull a mark far out, and the centre too.", "Densities of states are of both spins, and are converged to about 5%, except beside narrow peaks and in dips. Those at the Fermi level are averaged over about 0.1 eV, so beside a steep edge they take in its tail.", "The rest of the states lies in shells that aren't named, such as most elements' outer s, or in no orbital, as between the atoms. Most metals' empty p shells aren't projected on, so their neighbours' counts and shares take in part of that weight.", "These states are calculated without spin–orbit coupling, which would split In 5p."], "values": {"filled_shells": {"Pd 4d": {"electrons_per_atom": 9.4, "centre_eV": -3.39, "lower_mark_eV": -4.6, "upper_mark_eV": -2.1}, "In 5s": {"electrons_per_atom": 1.1, "centre_eV": -5.89, "lower_mark_eV": -9.0, "upper_mark_eV": -1.5}, "In 5p": {"electrons_per_atom": 2.3, "centre_eV": -3.37, "lower_mark_eV": -7.5, "upper_mark_eV": -0.7}}, "states_at_the_fermi_level_per_eV_per_atom": 0.32, "mean_states_per_eV_per_atom_in_ranges_from_the_fermi_level": {"−1.5 to 0 eV": 0.37, "−0.3 to 0 eV": 0.3, "0 to 0.3 eV": 0.35, "0 to 1.5 eV": 0.38}, "shares_at_the_fermi_level_percent": {"In 5p": 59, "In 5s": 16, "Pd 4d": 8, "the rest": 16}, "states_at_the_fermi_level_per_eV_per_atom_of_its_element": {"Pd 4d": 0.19, "In 5s": 0.08, "In 5p": 0.29}}, "structure": {"cell": {"a": 4.463, "b": 11.15, "c": 12.809}, "sites": [["Mg", "2a", 0, 0, 0], ["Mg", "4i", 0, 0, 0.3227], ["Pd", "4h", 0, 0.1605, 0.5], ["In", "2d", 0.5, 0, 0.5], ["In", "8l", 0, 0.2936, 0.1418], ["In", "8l", 0, 0.3717, 0.3647]], "relaxed_in": "r²SCAN", "starting_structure": "a guess, made by putting other elements into a known structure and scaling its cell"}, "ground_state": {"method": "r²SCAN", "program": "our DFT code", "energy_above_hull_meV_per_atom": 101, "magnetic_order": "none"}, "notes_on_the_results": {"notes": ["Within 1.5 eV of the Fermi level the density of states, per eV and atom and averaged over about 0.1 eV, is highest (0.50) at the lower end of that range. Within 1.5 eV of the Fermi level it is lowest (0.30) at −0.15 eV."]}, "run_times": {"this_property": ["Our DFT code, r²SCAN single point with density of states (14 atoms, 9×9×9 k-mesh, 16×16×16 k-mesh for the density of states): 1.8 min on 16 vCPUs (AMD EPYC)."]}}